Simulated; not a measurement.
{"reaction": "B(CH3)3 + SiH2Cl2 → BCl(CH3)2 + SiH2ClCH3", "what": "Exchange of ligands in the gas: CH3 on B changes places with Cl on the Si of SiH2Cl2.", "about": "One reaction of two uncharged molecules in the gas. The first is a precursor for atomic layer or chemical vapour deposition, a fragment of one or the product of its earlier exchanges, and the other a co-reactant, etchant, by-product or radical that it may meet. Such reactions run where doses overlap, and are only analogues of those on a surface. The reaction was listed by rule, so the same pair may react faster in another way, and its molecules may never have been made. Each is taken as a monomer, though some, such as BH3 and many of Al's, dimerise. Formulas show which atoms are joined, and no multiple bonds.", "method": {"program": "PySCF 2.15.1, in Gaussian basis sets with density fitting. Elements beyond Kr have scalar-relativistic core potentials, and lighter ones no relativity.", "search": "The learned potential OrbMol-v2 searched each molecule's shapes, conformers and spins. It sought the path from random guesses with the bonds half made, and by drawing the free molecules together, and followed each saddle down on both sides. Isomers of one complex are taken to interconvert freely.", "structures": "The lowest few forms of each molecule and the lowest path's saddles were relaxed in ωB97X-D3(BJ), in def2-TZVP with def2-SVP on C and H. So were that path's intermediates, and the reactants' complex and the deepest one where the potential binds them by over 34 kJ/mol, in one whole spin. That functional also gave the harmonic vibrations (by finite differences), the dipoles, the Mayer bond orders and the Hirshfeld charges, whose free atoms are spherical, spin-restricted Hartree–Fock ones.", "energies": "Single points on those structures in def2-TZVPD, with no counterpoise correction. ωB97M-V is the main method, and each molecule has the spin that is lowest in it. Open shells are unrestricted, and so is a singlet saddle, pair's complex or molecule with a partly filled d shell, where ωB97X-D3(BJ) finds that lower. Those states were tested for stability only in that functional, from which the others start. The d⁰ molecules of Cr, Ru and Os were tested too, unless a doubt says otherwise, but are taken as open shells only where all four functionals prefer that by 8 kJ/mol or more, since exact exchange favours it. Other singlet molecules are restricted and untested. r²SCAN has no exact exchange, and usually puts barriers too low. Spin–orbit coupling is left out, but for the levels of free O, OH and halogen atoms, which are from separate first-order PBE0 runs in our DFT code.", "CCSD(T)": "On restricted Hartree–Fock orbitals with a frozen core, in def2-TZVPP, plus MP2's change on going to def2-QZVPP. It isn't extrapolated to a complete basis. Transition metals' outer s and p shells, and the d shells of Ga to Br and In to I, are correlated in these valence bases with no counterpoise correction, which overbinds their saddles and complexes (by up to 26 kJ/mol, or 39%, in a few tests in MP2).", "thermal_terms": "Ideal gases at 1 bar, of rigid rotors with unscaled harmonic vibrations, each in one conformer. The entropy of modes under about 100 cm⁻¹ is damped by Grimme's formula. All the methods share these terms.", "rates": "Transition-state theory from the free reactants over each saddle, with Eckart's tunnelling. That is in series with their meeting, as hard spheres 5 Å across, and with the products' parting, by detailed balance with such a meeting (or for a single product, with its falling apart at kT/h). They're forward rates, in the limit of high pressure, with any complex in a steady state. An error of 10 kJ/mol changes one eightfold at 300 °C. The shared entropies' error can be tenfold too, and isn't in the spread."}, "known_errors": ["Against measurements on small molecules, ωB97M-V missed three of our five marks. Its reaction enthalpies are off by 7 kJ/mol on average (8%) in 27 cases with no transition metal, which passed, and by 20 (24%) in 14 with one, which missed. Its 16 rates of abstraction are off threefold on average, which passed. Its 12 other rates are off twentyfold, and their changes between like cases by 106%, which missed. The worst are its only two of transition metals: Ti(NMe2)4 with NH3 is ten million times too slow, for no known reason, and Fe(CO)4 with H2, which changes spin, 20,000 times too fast. Its 20 activation energies are off by 7 kJ/mol (42%), which missed. In that order CCSD(T), which lacks that Ti case, is off by 6%, 16%, elevenfold, eightfold and 21%. Four more cases have no calculated rate. Nearly all the rates are of silanes and germanes, and none is of Mo, W, Ru, Rh or Ir, nor of an exchange between centres, a silylation, an addition to an oxo or a transfer of O.", "In 47 random cases with a rate, most of them small, a separate search from other random starts gave one over ten times higher in 1 (2%), by 300,000 times, and over ten times lower in 2.", "DFT refines only the potential's lowest saddle for a stage, unless that fails. "], "molecules": {"B(CH3)3": {"spin": "singlet", "reacting_bonds": ["B–C 1.58 Å, order 1.19"], "charges_e": ["B +0.20"], "dipole_D": 0.02, "symmetry_number": 6}, "SiH2Cl2": {"spin": "singlet", "reacting_bonds": ["Si–Cl 2.04 Å, order 1.18"], "charges_e": ["Si +0.35"], "dipole_D": 1.23, "symmetry_number": 2}, "BCl(CH3)2": {"spin": "singlet", "reacting_bonds": ["B–Cl 1.78 Å, order 1.27"], "charges_e": ["B +0.20"], "dipole_D": 1.7, "symmetry_number": 2}, "SiH2ClCH3": {"spin": "singlet", "reacting_bonds": ["Si–C 1.86 Å, order 1.13"], "charges_e": ["Si +0.35"], "dipole_D": 1.95, "symmetry_number": 1}}, "reaction_enthalpy_at_298_K_kJ_mol": {"ωB97M-V": -9.9, "PW6B95-D3(BJ)": -10.9, "PBE0-D3(BJ)": -11.6, "r²SCAN-D4": -11.0, "CCSD(T)": -10.7, "range": "1.7 kJ/mol, 16% of their mean size", "signs": "agree"}, "of_which_zero_point_kJ_mol": 0.6, "reaction_entropy_at_298_K_J_mol_K": 12.6, "ωB97M-V_reaction_free_energy_at_1_bar_kJ_mol": {"100 °C": -15.0, "200 °C": -16.7, "300 °C": -18.6, "400 °C": -20.6}, "paths": [{"whole_spin": "singlet", "tries": 128, "path": "The lowest found. A lower one may exist.", "stages": [{"saddle_between": "the reactants' complex and the products' complex, by descents on the potential, whose saddle is like this one", "imaginary_mode_cm-1": "125i", "enthalpy_over_the_free_reactants_at_298_K_kJ_mol": {"ωB97M-V": 162.6, "PW6B95-D3(BJ)": 152.0, "PBE0-D3(BJ)": 148.8, "r²SCAN-D4": 158.3, "CCSD(T)": 171.0, "range": "22.2 kJ/mol, 14% of their mean size", "signs": "agree"}, "of_which_zero_point_kJ_mol": 12.9, "entropy_at_298_K_J_mol_K": -193.9, "parting": ["B–C 1.72 Å, order 0.82", "Si–Cl 2.33 Å, order 0.59"], "forming": ["B–Cl 2.02 Å, order 0.73", "Si–C 2.25 Å, order 0.43"], "other_bonds_between_the_two": ["B–Si 2.32 Å, order 0.23"], "charge_on_the_first_reactants_atoms_e": 0.0, "structure_Å": "C 0.00 0.00 0.00; H -0.78 0.04 -0.77; H 0.94 -0.24 -0.51; H -0.21 -0.86 0.66; B -0.18 1.32 0.92; C -1.67 1.47 1.45; H -2.39 1.43 0.61; H -1.84 2.42 1.99; H -1.92 0.64 2.14; C 0.82 1.58 2.29; H 0.60 0.65 2.84; H 1.89 1.74 2.50; H 0.33 2.45 2.75; Cl 3.14 0.06 1.12; Si 2.06 1.71 0.42; H 2.23 1.46 -1.02; H 2.81 2.89 0.89; Cl 0.19 2.97 -0.20"}]}], "rates": {"°C": [100, 200, 300, 400], "log10_rate_constant_cm3_per_molecule_and_s": {"ωB97M-V": [-39.2, -34.1, -30.7, -28.3], "PW6B95-D3(BJ)": [-37.7, -32.9, -29.8, -27.5], "PBE0-D3(BJ)": [-37.3, -32.6, -29.5, -27.3], "r²SCAN-D4": [-38.6, -33.6, -30.4, -28.0], "CCSD(T)": [-40.4, -35.0, -31.5, -29.0], "range": [3.1, 2.4, 2.0, 1.7]}, "ωB97M-V_log10_chance_per_collision": [-29.8, -24.7, -21.4, -19.0], "ωB97M-V_limited_at_300_°C_by": "a saddle", "ωB97M-V_tunnelling_factor_at_the_highest_saddle": [1.0, 1.0, 1.0, 1.0]}, "run_times": ["search over shapes, conformers and spins, with the learned potential OrbMol-v2, 4 runs (5 to 13 atoms): 13 to 24 s each on 4 vCPUs (AMD EPYC, Intel Xeon).", "ωB97X-D3(BJ) relaxations and vibrations, and single points in four functionals, in PySCF, 4 runs (5 to 13 atoms): 65 to 238 s each on 4 vCPUs (AMD EPYC).", "search for a reaction's path, with the learned potential OrbMol-v2, 2 runs (18 atoms): 400 to 448 s each on 16 vCPUs (AMD EPYC).", "ωB97X-D3(BJ) saddle search and vibrations, and single points in four functionals, in PySCF (18 atoms): 770 s on 8 vCPUs (AMD EPYC).", "CCSD(T) in a triple-zeta basis, and MP2 in that and a quadruple-zeta one, in PySCF (18 atoms): 2,538 s on 16 vCPUs (AMD EPYC).", "CCSD(T) in a triple-zeta basis, and MP2 in that and a quadruple-zeta one, in PySCF, 2 runs (10 to 13 atoms): 216 to 343 s each on 8 vCPUs (AMD EPYC).", "CCSD(T) in a triple-zeta basis, and MP2 in that and a quadruple-zeta one, in PySCF, 2 runs (5 to 8 atoms): 63 to 145 s each on 4 vCPUs (AMD EPYC)."]}